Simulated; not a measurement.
{"reaction": "Rh(EtCp)(chd) + AlH3 → RhH(chd) + AlH2(EtCp)", "what": "Exchange of ligands in the gas: EtCp on Rh changes places with H on the Al of AlH3.", "abbreviations": {"EtCp": "ethylcyclopentadienyl, C7H9", "chd": "1,3-cyclohexadiene, C6H8"}, "about": "One reaction of two uncharged molecules in the gas. The first is a precursor for atomic layer or chemical vapour deposition, a fragment of one or the product of its earlier exchanges, and the other a co-reactant, etchant, by-product or radical that it may meet. Such reactions run where doses overlap, and are only analogues of those on a surface. The reaction was listed by rule, so the same pair may react faster in another way, and its molecules may never have been made. Each is taken as a monomer, though some, such as BH3 and many of Al's, dimerise. Formulas show which atoms are joined, and no multiple bonds.", "method": {"program": "PySCF 2.15.1, in Gaussian basis sets with density fitting. Elements beyond Kr have scalar-relativistic core potentials, and lighter ones no relativity.", "search": "The learned potential OrbMol-v2 searched each molecule's shapes, conformers and spins. It sought the path from random guesses with the bonds half made, and by drawing the free molecules together, and followed each saddle down on both sides. Isomers of one complex are taken to interconvert freely.", "structures": "The lowest few forms of each molecule and the lowest path's saddles were relaxed in ωB97X-D3(BJ), in def2-TZVP with def2-SVP on C and H. So were that path's intermediates, and the reactants' complex and the deepest one where the potential binds them by over 34 kJ/mol, in one whole spin. That functional also gave the harmonic vibrations (by finite differences), the dipoles, the Mayer bond orders and the Hirshfeld charges, whose free atoms are spherical, spin-restricted Hartree–Fock ones.", "energies": "Single points on those structures in def2-TZVPD, with no counterpoise correction. ωB97M-V is the main method, and each molecule has the spin that is lowest in it. Open shells are unrestricted, and so is a singlet saddle, pair's complex or molecule with a partly filled d shell, where ωB97X-D3(BJ) finds that lower. Those states were tested for stability only in that functional, from which the others start. The d⁰ molecules of Cr, Ru and Os were tested too, unless a doubt says otherwise, but are taken as open shells only where all four functionals prefer that by 8 kJ/mol or more, since exact exchange favours it. Other singlet molecules are restricted and untested. r²SCAN has no exact exchange, and usually puts barriers too low. Spin–orbit coupling is left out, but for the levels of free O, OH and halogen atoms, which are from separate first-order PBE0 runs in our DFT code.", "thermal_terms": "Ideal gases at 1 bar, of rigid rotors with unscaled harmonic vibrations, each in one conformer. The entropy of modes under about 100 cm⁻¹ is damped by Grimme's formula. All the methods share these terms.", "rates": "Transition-state theory from the free reactants over each saddle, with Eckart's tunnelling. That is in series with their meeting, as hard spheres 5 Å across, and with the products' parting, by detailed balance with such a meeting (or for a single product, with its falling apart at kT/h). They're forward rates, in the limit of high pressure, with any complex in a steady state. An error of 10 kJ/mol changes one eightfold at 300 °C. The shared entropies' error can be tenfold too, and isn't in the spread."}, "known_errors": ["Against measurements on small molecules, ωB97M-V missed three of our five marks. Its reaction enthalpies are off by 7 kJ/mol on average (8%) in 27 cases with no transition metal, which passed, and by 20 (24%) in 14 with one, which missed. Its 16 rates of abstraction are off threefold on average, which passed. Its 12 other rates are off twentyfold, and their changes between like cases by 106%, which missed. The worst are its only two of transition metals: Ti(NMe2)4 with NH3 is ten million times too slow, for no known reason, and Fe(CO)4 with H2, which changes spin, 20,000 times too fast. Its 20 activation energies are off by 7 kJ/mol (42%), which missed. In that order CCSD(T), which lacks that Ti case, is off by 6%, 16%, elevenfold, eightfold and 21%. Four more cases have no calculated rate. Nearly all the rates are of silanes and germanes, and none is of Mo, W, Ru, Rh or Ir, nor of an exchange between centres, a silylation, an addition to an oxo or a transfer of O.", "In 47 random cases with a rate, most of them small, a separate search from other random starts gave one over ten times higher in 1 (2%), by 300,000 times, and over ten times lower in 2.", "DFT refines only the potential's lowest saddle for a stage, unless that fails. "], "molecules": {"Rh(EtCp)(chd)": {"spin": "singlet", "reacting_bonds": ["Rh–C 2.21 Å, order 0.38; summed over that group's 5 donor atoms, 1.84"], "charges_e": ["Rh +0.33"], "dipole_D": 0.2, "symmetry_number": 1}, "AlH3": {"spin": "singlet", "reacting_bonds": ["Al–H 1.59 Å, order 0.95"], "charges_e": ["Al +0.49"], "dipole_D": 0.0, "symmetry_number": 6}, "RhH(chd)": {"spin": "singlet", "reacting_bonds": ["Rh–H 1.60 Å, order 0.90"], "charges_e": ["Rh +0.22"], "dipole_D": 2.55, "symmetry_number": 1}, "AlH2(EtCp)": {"spin": "singlet", "reacting_bonds": ["Al–C 2.22 Å, order 0.47; summed over that group's 5 donor atoms, 1.87"], "charges_e": ["Al +0.39"], "dipole_D": 2.02, "symmetry_number": 1}}, "reaction_enthalpy_at_298_K_kJ_mol": {"ωB97M-V": 149.2, "PW6B95-D3(BJ)": 143.1, "PBE0-D3(BJ)": 147.5, "r²SCAN-D4": 148.7, "range": "6.1 kJ/mol, 4% of their mean size", "signs": "agree"}, "of_which_zero_point_kJ_mol": 3.8, "reaction_entropy_at_298_K_J_mol_K": 53.5, "ωB97M-V_reaction_free_energy_at_1_bar_kJ_mol": {"100 °C": 128.8, "200 °C": 122.7, "300 °C": 116.5, "400 °C": 110.2}, "paths": [{"whole_spin": "singlet", "tries": 104, "path": "The lowest found. A lower one may exist.", "stages": [{"imaginary_mode_cm-1": "257i", "enthalpy_over_the_free_reactants_at_298_K_kJ_mol": {"ωB97M-V": 11.1, "PW6B95-D3(BJ)": 3.2, "PBE0-D3(BJ)": 2.7, "r²SCAN-D4": -0.4, "range": "11.5 kJ/mol, of values near zero", "signs": "too near zero to tell"}, "of_which_zero_point_kJ_mol": 6.3, "entropy_at_298_K_J_mol_K": -158.9, "parting": ["Rh–C 2.20 Å, order 0.38; summed over that group's 5 donor atoms, 1.29", "Al–H 1.60 Å, order 0.81"], "forming": ["Rh–H 2.41 Å, order 0.12", "Al–C 2.24 Å, order 0.41; summed over that group's 5 donor atoms, 0.46"], "other_bonds_between_the_two": ["Rh–Al 3.02 Å, order 0.15"], "charge_on_the_first_reactants_atoms_e": 0.3, "structure_Å": "Rh 0.00 0.00 0.00; C -1.99 -2.37 2.53; H -2.26 -3.41 2.78; H -2.55 -1.71 3.21; H -2.34 -2.17 1.50; C -0.49 -2.14 2.64; H 0.06 -2.87 2.03; H -0.17 -2.32 3.68; C -0.05 -0.76 2.25; C 1.34 -0.29 2.29; H 2.10 -0.78 2.91; C 1.34 1.10 1.99; H 2.22 1.74 1.93; C 0.01 1.50 1.74; H -0.32 2.51 1.52; C -0.86 0.37 2.00; H -1.95 0.39 1.99; C 0.13 -0.49 -2.05; H 1.10 -0.58 -2.54; C -0.49 0.78 -1.88; H -0.05 1.70 -2.26; C -1.64 0.74 -1.01; H -2.03 1.71 -0.68; C -2.68 -0.36 -1.14; H -3.39 -0.11 -1.96; H -3.28 -0.39 -0.22; C -2.00 -1.72 -1.38; H -2.32 -2.46 -0.63; H -2.28 -2.14 -2.36; C -0.49 -1.56 -1.33; H 0.09 -2.48 -1.23; Al 2.69 -1.16 0.73; H 2.27 -0.46 -0.64; H 2.37 -2.73 0.87; H 4.07 -0.62 1.32"}, {"no_barrier": "On the potential the free products can fall together into an intermediate with both the old and the new bonds with no barrier. ωB97X-D3(BJ) single points at 20 places on that approach, from +6 to -250 kJ/mol over those molecules in their lowest spins, show none over 4 kJ/mol, though one between two of them wouldn't show, and that functional and basis tend to bind more than ωB97M-V does."}], "lowest_complexes_found": [{"what": "an intermediate with both the old and the new bonds", "enthalpy_over_the_free_reactants_at_298_K_kJ_mol": {"ωB97M-V": -73.5, "PW6B95-D3(BJ)": -75.1, "PBE0-D3(BJ)": -85.7, "r²SCAN-D4": -91.2, "range": "17.7 kJ/mol, 22% of their mean size", "signs": "agree"}, "entropy_at_298_K_J_mol_K": -160.7, "parting": ["Rh–C 2.51 Å, order 0.25; summed over that group's 5 donor atoms, 0.46", "Al–H 1.78 Å, order 0.52"], "forming": ["Rh–H 1.72 Å, order 0.42", "Al–C 2.03 Å, order 0.73; summed over that group's 5 donor atoms, 1.04"], "other_bonds_between_the_two": ["Rh–Al 2.38 Å, order 0.53", "Rh–H 1.73 Å, order 0.41"], "charge_on_the_first_reactants_atoms_e": 0.05}, {"what": "the reactants' complex", "enthalpy_over_the_free_reactants_at_298_K_kJ_mol": {"ωB97M-V": -51.4, "PW6B95-D3(BJ)": -58.1, "PBE0-D3(BJ)": -54.4, "r²SCAN-D4": -52.8, "range": "6.7 kJ/mol, 12% of their mean size", "signs": "agree"}, "entropy_at_298_K_J_mol_K": -156.5, "parting": ["Rh–C 2.20 Å, order 0.39; summed over that group's 5 donor atoms, 1.91", "Al–H 1.60 Å, order 0.91"], "forming": ["Rh–H 3.40 Å, order 0.03", "Al–C 2.84 Å, order 0.10; summed over that group's 5 donor atoms, 0.18"], "other_bonds_between_the_two": ["Rh–Al 2.82 Å, order 0.26"], "charge_on_the_first_reactants_atoms_e": 0.34}]}], "rates": {"°C": [100, 200, 300, 400], "log10_rate_constant_cm3_per_molecule_and_s": {"ωB97M-V": [-27.6, -23.1, -20.1, -18.0], "PW6B95-D3(BJ)": [-26.8, -22.4, -19.6, -17.5], "PBE0-D3(BJ)": [-27.4, -22.9, -20.0, -17.9], "r²SCAN-D4": [-27.5, -23.0, -20.1, -18.0], "range": [0.8, 0.7, 0.5, 0.5]}, "ωB97M-V_log10_chance_per_collision": [-18.2, -13.8, -10.8, -8.8], "ωB97M-V_limited_at_300_°C_by": "the products' parting, so this is only a ceiling, and the need to line up can make the real rate far lower", "ωB97M-V_tunnelling_factor_at_the_highest_saddle": [1.0, 1.0, 1.0, 1.0]}, "run_times": ["search over shapes, conformers and spins, with the learned potential OrbMol-v2 (31 atoms): 333 s on 16 vCPUs (AMD EPYC).", "ωB97X-D3(BJ) relaxations and vibrations, and single points in four functionals, in PySCF, 2 runs (16 to 31 atoms): 739 to 4,658 s each on 16 vCPUs (AMD EPYC).", "search over shapes, conformers and spins, with the learned potential OrbMol-v2, 3 runs (4 to 19 atoms): 13 to 109 s each on 4 vCPUs (AMD EPYC, Intel Xeon).", "ωB97X-D3(BJ) relaxations and vibrations, and single points in four functionals, in PySCF (4 atoms): 15 s on 4 vCPUs (AMD EPYC).", "ωB97X-D3(BJ) relaxations and vibrations, and single points in four functionals, in PySCF (19 atoms): 908 s on 8 vCPUs (AMD EPYC).", "search for a reaction's path, with the learned potential OrbMol-v2 (35 atoms): 2,408 s on 16 vCPUs (AMD EPYC).", "ωB97X-D3(BJ) saddle search and vibrations, and single points in four functionals, in PySCF (35 atoms): 4,700 s on 16 vCPUs (AMD EPYC).", "ωB97X-D3(BJ) single points along a path, in PySCF (35 atoms): 1,704 s on 16 vCPUs (AMD EPYC).", "ωB97X-D3(BJ) relaxation of a complex, its vibrations, and single points in four functionals, in PySCF, 2 runs (35 atoms): 5,176 to 7,286 s each on 16 vCPUs (AMD EPYC)."]}